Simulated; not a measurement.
{"material": "amorphous Si₉₂Mg₈ oxynitride with 21% N", "family": "silicate, aluminate and oxynitride glasses", "design": {"Al": 0, "Mg": 8, "Sr": 0, "La": 0, "Y": 0, "Sc": 0, "Ta": 0, "Ti": 0, "nitrogen": 21}, "nominal_atomic_percent": {"Si": 33.61, "Mg": 2.92, "O": 50.14, "N": 13.33}, "method": "One small cell of this glass, which a learned potential quenched from the melt. r²SCAN in the DFT code relaxed the atoms without spin, in a cell whose volume the potential had set, and HSE06 was run on the result. A gap lies between a cell's highest filled and lowest empty levels at Γ, so tail and defect states count. The formation energy is from the elements' crystals and O₂ and N₂ molecules, with no correction. The quench is many orders of magnitude faster than any real melt's, and the glass has no hydrogen or pores, so a deposited film may be denser or lighter. This composition may crystallise, unmix or lose nitrogen when it is really melted.", "check_against_measurements": "None of these values has been checked against measurements.", "atoms_in_the_cell": {"Mg": 3, "N": 10, "O": 40, "Si": 26}, "shows_crystalline_order": false, "formation_energy_ev_per_atom": -2.465, "r2scan_gap_ev": 4.013, "hse06_gap_ev": 4.991, "relaxation": {"converged": true, "steps": 6, "energy_change_ev": -0.115, "largest_force_left_ev_per_angstrom": 0.029}, "structure_from_the_learned_potential": {"cubic_cell_side_angstrom": 10.199, "positions_angstrom": {"Mg": [[6.231, 3.444, 5.386], [6.424, 4.151, 8.749], [0.763, 6.116, 7.549]], "N": [[0.993, 1.143, 0.509], [10.164, 8.138, 7.149], [8.891, 2.192, 0.417], [6.526, 1.476, 5.577], [9.066, 9.691, 9.407], [5.151, 5.729, 8.938], [5.584, 4.721, 3.904], [6.033, 2.821, 0.028], [1.743, 2.524, 6.95], [2.48, 5.162, 7.848]], "O": [[5.507, 6.845, 1.364], [3.601, 0.172, 9.65], [7.599, 6.362, 2.846], [2.508, 8.325, 6.556], [0.858, 5.262, 3.79], [1.135, 8.216, 9.688], [3.54, 4.107, 5.447], [1.52, 2.661, 4.327], [7.555, 3.856, 2.101], [0.953, 7.793, 4.553], [6.951, 1.258, 2.081], [3.8, 1.529, 5.391], [0.953, 0.264, 8.082], [7.013, 4.409, 6.94], [5.073, 0.833, 7.66], [3.035, 4.102, 2.951], [9.64, 4.989, 6.885], [0.666, 3.546, 1.857], [8.474, 0.403, 4.128], [3.522, 1.945, 1.224], [2.539, 9.412, 1.464], [6.839, 8.891, 2.722], [9.106, 9.96, 1.812], [1.023, 0.084, 5.581], [4.833, 9.34, 5.642], [4.544, 8.539, 8.123], [0.904, 3.579, 9.392], [8.023, 6.767, 5.886], [4.432, 6.651, 6.455], [7.681, 7.759, 8.247], [3.262, 7.048, 0.241], [7.789, 7.739, 0.591], [6.295, 9.658, 9.646], [4.132, 4.577, 0.864], [3.519, 2.983, 9.058], [9.26, 1.494, 6.458], [3.212, 6.426, 3.974], [8.063, 4.445, 4.629], [1.4, 7.167, 2.044], [7.898, 9.428, 6.307]], "Si": [[0.261, 9.104, 8.624], [8.256, 5.137, 6.137], [2.165, 3.544, 8.322], [0.646, 1.186, 6.764], [8.022, 0.727, 5.652], [8.404, 8.007, 6.821], [3.953, 4.93, 4.026], [9.537, 0.565, 0.48], [7.135, 4.873, 3.301], [5.095, 0.744, 6.024], [2.648, 0.659, 0.681], [4.362, 3.048, 0.297], [0.345, 2.757, 0.483], [7.309, 2.559, 1.125], [1.102, 8.696, 5.87], [4.119, 8.254, 6.596], [1.631, 6.68, 3.574], [7.647, 8.74, 9.538], [7.788, 0.03, 2.731], [1.458, 3.854, 3.212], [2.671, 2.698, 5.508], [4.901, 9.945, 8.832], [2.097, 7.976, 0.823], [6.903, 7.465, 1.912], [4.012, 5.761, 7.754], [4.551, 6.049, 0.299]]}}, "structure_relaxed_by_dft": {"cubic_cell_side_angstrom": 10.199, "positions_angstrom": {"Mg": [[6.195, 3.459, 5.371], [6.474, 4.192, 8.742], [0.808, 6.101, 7.332]], "N": [[1.001, 1.122, 0.507], [10.169, 8.143, 7.143], [8.903, 2.176, 0.446], [6.52, 1.485, 5.58], [9.066, 9.673, 9.413], [5.16, 5.741, 8.989], [5.583, 4.744, 3.874], [6.05, 2.84, 0.031], [1.76, 2.526, 6.95], [2.495, 5.161, 7.853]], "O": [[5.489, 6.826, 1.421], [3.599, 0.164, 9.662], [7.62, 6.382, 2.848], [2.509, 8.291, 6.511], [0.833, 5.262, 3.794], [1.172, 8.272, 9.698], [3.588, 4.081, 5.44], [1.525, 2.681, 4.34], [7.551, 3.876, 2.087], [0.9, 7.769, 4.563], [6.968, 1.274, 2.107], [3.8, 1.517, 5.378], [0.955, 0.269, 8.075], [6.99, 4.447, 6.911], [5.026, 0.81, 7.637], [3.012, 4.14, 2.963], [9.621, 4.972, 6.85], [0.665, 3.528, 1.863], [8.484, 0.392, 4.143], [3.522, 1.946, 1.236], [2.56, 9.417, 1.502], [6.83, 8.899, 2.733], [9.081, 9.94, 1.806], [1.025, 0.092, 5.569], [4.844, 9.32, 5.63], [4.499, 8.525, 8.122], [0.921, 3.555, 9.404], [8.032, 6.783, 5.853], [4.444, 6.635, 6.483], [7.704, 7.725, 8.245], [3.258, 7.035, 0.26], [7.743, 7.728, 0.585], [6.29, 9.639, 9.603], [4.141, 4.562, 0.888], [3.54, 2.991, 9.064], [9.261, 1.497, 6.461], [3.182, 6.433, 3.992], [8.049, 4.447, 4.616], [1.389, 7.182, 2.047], [7.884, 9.441, 6.334]], "Si": [[0.266, 9.112, 8.627], [8.24, 5.153, 6.109], [2.179, 3.54, 8.34], [0.645, 1.197, 6.759], [8.015, 0.731, 5.657], [8.401, 8.009, 6.814], [3.96, 4.942, 4.014], [9.542, 0.548, 0.493], [7.137, 4.895, 3.286], [5.095, 0.728, 6.007], [2.661, 0.653, 0.701], [4.378, 3.046, 0.308], [0.35, 2.739, 0.494], [7.312, 2.561, 1.138], [1.098, 8.705, 5.855], [4.129, 8.235, 6.581], [1.608, 6.677, 3.572], [7.639, 8.719, 9.526], [7.785, 0.029, 2.742], [1.453, 3.86, 3.213], [2.69, 2.699, 5.505], [4.884, 9.934, 8.821], [2.111, 7.995, 0.842], [6.887, 7.478, 1.931], [4.023, 5.793, 7.811], [4.542, 6.034, 0.352]]}}, "run_times": ["a learned potential's quench at 7 K/ps in LAMMPS, 4 melts to a run, 4 runs (398 to 402 atoms): 4,568 to 5,659 s each on 4 vCPUs (AMD EPYC).", "a learned potential's quench of 6 small cells in LAMMPS (77 atoms): 250 s on 4 vCPUs (AMD EPYC).", "r²SCAN relaxation, 6 runs (76 to 82 atoms): 13 to 81 s each on 16 vCPUs (AMD EPYC, Intel Xeon).", "r²SCAN single point, 6 runs (76 to 82 atoms): 5 to 17 s each on 16 vCPUs (AMD EPYC, Intel Xeon).", "HSE06 single point, 6 runs (76 to 82 atoms): 21 to 45 s each on 16 vCPUs (AMD EPYC, Intel Xeon)."]}